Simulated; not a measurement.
{"series": "Wet etching by F⁻, with 3 further water molecules: Ge–H, with OH or GeH₃ on the centre", "what_changes": "the number of GeH₃ groups on the centre", "about": "These values are gathered from the members' own records, and the series may have further members that aren't given here. A pair of members is compared in the methods that have both. The methods disagree on it if two put it in opposite orders, each by more than any stated margin, and it's otherwise too close to tell if one is within that margin. Signs are counted likewise. A percentage is null where the mean size is within the margin. Agreement between methods doesn't show that they're right.", "quantities": [{"quantity": "the free-energy barrier at 25 °C, in kJ/mol, as the largest rise from the separate reactants, their complex or an intermediate", "methods_and_checks": ["Each cluster is a free molecule, whose name gives the bond that breaks after a dash, or as atoms 1 and 2 of its SMILES, and one step's rate isn't a film's etch rate. The functionals' values are def2-TZVPD single points by PySCF 2.15.1, in SMD water unless another continuum is named, on B3LYP-D4's structures, which a learned potential proposed, and with B3LYP-D4's vibrations. Any CCSD(T) is Psi4 1.11's DLPNO, with MP2's correction to the basis limit and ωB97M-V's solvation. The separate reactants are the cluster alone, and the etchant with its waters, each at 1 mol/L but for water, which is pure. Every method's barrier is along the path whose top is the lowest found by ωB97M-V, though it may start from a minimum beside that path, and every method's highest free energy is on that same path, which needn't be the lowest by the other methods. These calculations missed their check against measurements. ωB97M-V's barriers are 13 kJ/mol (17%) off on average for molecules in water, and order 49 of 53 clearly different pairs rightly, but its differences are about as far off as the measured ones are large. Against films' etch rates it's 27 kJ/mol (30%) off for Si, Ge and their compounds, and 44 (54%) too low for metals' oxides. It orders only 24 of 35 clear pairs of films rightly, and wrongly makes nitride faster than silica in dilute HF, and Ge slower than Si in H₂O₂."], "members": [{"member": "Ge(OH)₃–H", "note": "Associative.", "ωB97M-V": 149.1, "PBE0-D3(BJ)": 136.0, "r²SCAN-D4": 124.0, "LC-ωPBE-D3(BJ)": 156.6, "CCSD(T)": 160.1, "ωB97M-V in C-PCM": 130.8}, {"member": "Ge(GeH₃)(OH)₂–H", "note": "Associative.", "ωB97M-V": 146.3, "PBE0-D3(BJ)": 137.0, "r²SCAN-D4": 122.4, "LC-ωPBE-D3(BJ)": 154.1, "ωB97M-V in C-PCM": 138.6}, {"member": "Ge(GeH₃)₂(OH)–H", "note": "Direct. Its record lists a doubt.", "ωB97M-V": 145.5, "PBE0-D3(BJ)": 145.3, "r²SCAN-D4": 135.5, "LC-ωPBE-D3(BJ)": 156.8, "ωB97M-V in C-PCM": 142.4}, {"member": "Ge(GeH₃)₃–H", "note": "Direct.", "ωB97M-V": 178.2, "PBE0-D3(BJ)": 169.3, "r²SCAN-D4": 157.9, "LC-ωPBE-D3(BJ)": 183.6, "ωB97M-V in C-PCM": 177.0}], "agreement": {"margin": 4.0, "all methods": {"on_each_member's_sign": {"agree": 4, "disagree": 0}, "on_each_pair's_order": {"agree": 3, "disagree": 0, "too_close_to_tell": 3}}, "PBE0-D3(BJ) against ωB97M-V": {"on_each_member's_sign": {"agree": 4, "disagree": 0}, "on_each_pair's_order": {"agree": 3, "disagree": 0, "too_close_to_tell": 3}, "mean_difference": -7.87, "mean_absolute_difference_as_percent_of_the_mean_size": 5.1, "mean_absolute_difference_in_changes_between_members_as_percent_of_their_mean_size": 38.8}, "r²SCAN-D4 against ωB97M-V": {"on_each_member's_sign": {"agree": 4, "disagree": 0}, "on_each_pair's_order": {"agree": 3, "disagree": 0, "too_close_to_tell": 3}, "mean_difference": -19.8, "mean_absolute_difference_as_percent_of_the_mean_size": 12.8, "mean_absolute_difference_in_changes_between_members_as_percent_of_their_mean_size": 48.5}, "LC-ωPBE-D3(BJ) against ωB97M-V": {"on_each_member's_sign": {"agree": 4, "disagree": 0}, "on_each_pair's_order": {"agree": 3, "disagree": 0, "too_close_to_tell": 3}, "mean_difference": 8.0, "mean_absolute_difference_as_percent_of_the_mean_size": 5.2, "mean_absolute_difference_in_changes_between_members_as_percent_of_their_mean_size": 17.8}, "ωB97M-V in C-PCM against ωB97M-V": {"on_each_member's_sign": {"agree": 4, "disagree": 0}, "on_each_pair's_order": {"agree": 3, "disagree": 0, "too_close_to_tell": 3}, "mean_difference": -7.57, "mean_absolute_difference_as_percent_of_the_mean_size": 4.9, "mean_absolute_difference_in_changes_between_members_as_percent_of_their_mean_size": 55.4}}}, {"quantity": "the path's highest free energy above the separate reactants at 25 °C, in kJ/mol", "methods_and_checks": ["Each cluster is a free molecule, whose name gives the bond that breaks after a dash, or as atoms 1 and 2 of its SMILES, and one step's rate isn't a film's etch rate. The functionals' values are def2-TZVPD single points by PySCF 2.15.1, in SMD water unless another continuum is named, on B3LYP-D4's structures, which a learned potential proposed, and with B3LYP-D4's vibrations. Any CCSD(T) is Psi4 1.11's DLPNO, with MP2's correction to the basis limit and ωB97M-V's solvation. The separate reactants are the cluster alone, and the etchant with its waters, each at 1 mol/L but for water, which is pure. Every method's barrier is along the path whose top is the lowest found by ωB97M-V, though it may start from a minimum beside that path, and every method's highest free energy is on that same path, which needn't be the lowest by the other methods. These calculations missed their check against measurements. ωB97M-V's barriers are 13 kJ/mol (17%) off on average for molecules in water, and order 49 of 53 clearly different pairs rightly, but its differences are about as far off as the measured ones are large. Against films' etch rates it's 27 kJ/mol (30%) off for Si, Ge and their compounds, and 44 (54%) too low for metals' oxides. It orders only 24 of 35 clear pairs of films rightly, and wrongly makes nitride faster than silica in dilute HF, and Ge slower than Si in H₂O₂."], "members": [{"member": "Ge(OH)₃–H", "ωB97M-V": 149.1, "PBE0-D3(BJ)": 136.0, "r²SCAN-D4": 124.0, "LC-ωPBE-D3(BJ)": 156.6, "CCSD(T)": 160.1, "ωB97M-V in C-PCM": 130.8}, {"member": "Ge(GeH₃)(OH)₂–H", "ωB97M-V": 146.3, "PBE0-D3(BJ)": 137.0, "r²SCAN-D4": 122.4, "LC-ωPBE-D3(BJ)": 154.1, "ωB97M-V in C-PCM": 138.6}, {"member": "Ge(GeH₃)₂(OH)–H", "ωB97M-V": 145.5, "PBE0-D3(BJ)": 145.3, "r²SCAN-D4": 135.5, "LC-ωPBE-D3(BJ)": 156.8, "ωB97M-V in C-PCM": 142.4}, {"member": "Ge(GeH₃)₃–H", "ωB97M-V": 178.2, "PBE0-D3(BJ)": 169.3, "r²SCAN-D4": 157.9, "LC-ωPBE-D3(BJ)": 183.6, "ωB97M-V in C-PCM": 177.0}], "agreement": {"margin": 4.0, "all methods": {"on_each_member's_sign": {"agree": 4, "disagree": 0}, "on_each_pair's_order": {"agree": 3, "disagree": 0, "too_close_to_tell": 3}}, "PBE0-D3(BJ) against ωB97M-V": {"on_each_member's_sign": {"agree": 4, "disagree": 0}, "on_each_pair's_order": {"agree": 3, "disagree": 0, "too_close_to_tell": 3}, "mean_difference": -7.87, "mean_absolute_difference_as_percent_of_the_mean_size": 5.1, "mean_absolute_difference_in_changes_between_members_as_percent_of_their_mean_size": 38.8}, "r²SCAN-D4 against ωB97M-V": {"on_each_member's_sign": {"agree": 4, "disagree": 0}, "on_each_pair's_order": {"agree": 3, "disagree": 0, "too_close_to_tell": 3}, "mean_difference": -19.8, "mean_absolute_difference_as_percent_of_the_mean_size": 12.8, "mean_absolute_difference_in_changes_between_members_as_percent_of_their_mean_size": 48.5}, "LC-ωPBE-D3(BJ) against ωB97M-V": {"on_each_member's_sign": {"agree": 4, "disagree": 0}, "on_each_pair's_order": {"agree": 3, "disagree": 0, "too_close_to_tell": 3}, "mean_difference": 8.0, "mean_absolute_difference_as_percent_of_the_mean_size": 5.2, "mean_absolute_difference_in_changes_between_members_as_percent_of_their_mean_size": 17.8}, "ωB97M-V in C-PCM against ωB97M-V": {"on_each_member's_sign": {"agree": 4, "disagree": 0}, "on_each_pair's_order": {"agree": 3, "disagree": 0, "too_close_to_tell": 3}, "mean_difference": -7.57, "mean_absolute_difference_as_percent_of_the_mean_size": 4.9, "mean_absolute_difference_in_changes_between_members_as_percent_of_their_mean_size": 55.4}}}]}